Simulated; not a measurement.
{"reaction": "SiH3CH3 + SiH2 → CH3SiH2SiH3", "what": "Insertion in the gas: SiH2 inserts into the Si–H bond.", "about": "One reaction of two uncharged molecules in the gas. The first is a precursor for atomic layer or chemical vapour deposition, a fragment of one or the product of its earlier exchanges, and the other a co-reactant, etchant, by-product or radical that it may meet. Such reactions run where doses overlap, and are only analogues of those on a surface. The reaction was listed by rule, so the same pair may react faster in another way, and its molecules may never have been made. Each is taken as a monomer, though some, such as BH3 and many of Al's, dimerise. Formulas show which atoms are joined, and no multiple bonds.", "method": {"program": "PySCF 2.15.1, in Gaussian basis sets with density fitting. Elements beyond Kr have scalar-relativistic core potentials, and lighter ones no relativity.", "search": "The learned potential OrbMol-v2 searched each molecule's shapes, conformers and spins. It sought the path from random guesses with the bonds half made, and by drawing the free molecules together, and followed each saddle down on both sides. Isomers of one complex are taken to interconvert freely.", "structures": "The lowest few forms of each molecule and the lowest path's saddles were relaxed in ωB97X-D3(BJ), in def2-TZVP with def2-SVP on C and H. So were that path's intermediates, and the reactants' complex and the deepest one where the potential binds them by over 34 kJ/mol, in one whole spin. That functional also gave the harmonic vibrations (by finite differences), the dipoles, the Mayer bond orders and the Hirshfeld charges, whose free atoms are spherical, spin-restricted Hartree–Fock ones.", "energies": "Single points on those structures in def2-TZVPD, with no counterpoise correction. ωB97M-V is the main method, and each molecule has the spin that is lowest in it. Open shells are unrestricted, and so is a singlet saddle, pair's complex or molecule with a partly filled d shell, where ωB97X-D3(BJ) finds that lower. Those states were tested for stability only in that functional, from which the others start. The d⁰ molecules of Cr, Ru and Os were tested too, unless a doubt says otherwise, but are taken as open shells only where all four functionals prefer that by 8 kJ/mol or more, since exact exchange favours it. Other singlet molecules are restricted and untested. r²SCAN has no exact exchange, and usually puts barriers too low. Spin–orbit coupling is left out, but for the levels of free O, OH and halogen atoms, which are from separate first-order PBE0 runs in our DFT code.", "CCSD(T)": "On restricted Hartree–Fock orbitals with a frozen core, in def2-TZVPP, plus MP2's change on going to def2-QZVPP. It isn't extrapolated to a complete basis. Transition metals' outer s and p shells, and the d shells of Ga to Br and In to I, are correlated in these valence bases with no counterpoise correction, which overbinds their saddles and complexes (by up to 26 kJ/mol, or 39%, in a few tests in MP2).", "thermal_terms": "Ideal gases at 1 bar, of rigid rotors with unscaled harmonic vibrations, each in one conformer. The entropy of modes under about 100 cm⁻¹ is damped by Grimme's formula. All the methods share these terms.", "rates": "Transition-state theory from the free reactants over each saddle, with Eckart's tunnelling. That is in series with their meeting, as hard spheres 5 Å across, and with the products' parting, by detailed balance with such a meeting (or for a single product, with its falling apart at kT/h). They're forward rates, in the limit of high pressure, with any complex in a steady state. An error of 10 kJ/mol changes one eightfold at 300 °C. The shared entropies' error can be tenfold too, and isn't in the spread."}, "known_errors": ["Against measurements on small molecules, ωB97M-V missed three of our five marks. Its reaction enthalpies are off by 7 kJ/mol on average (8%) in 27 cases with no transition metal, which passed, and by 20 (24%) in 14 with one, which missed. Its 16 rates of abstraction are off threefold on average, which passed. Its 12 other rates are off twentyfold, and their changes between like cases by 106%, which missed. The worst are its only two of transition metals: Ti(NMe2)4 with NH3 is ten million times too slow, for no known reason, and Fe(CO)4 with H2, which changes spin, 20,000 times too fast. Its 20 activation energies are off by 7 kJ/mol (42%), which missed. In that order CCSD(T), which lacks that Ti case, is off by 6%, 16%, elevenfold, eightfold and 21%. Four more cases have no calculated rate. Nearly all the rates are of silanes and germanes, and none is of Mo, W, Ru, Rh or Ir, nor of an exchange between centres, a silylation, an addition to an oxo or a transfer of O.", "In 47 random cases with a rate, most of them small, a separate search from other random starts gave one over ten times higher in 1 (2%), by 300,000 times, and over ten times lower in 2.", "DFT refines only the potential's lowest saddle for a stage, unless that fails. "], "molecules": {"SiH3CH3": {"spin": "singlet", "reacting_bonds": ["Si–H 1.49 Å, order 0.95"], "charges_e": ["Si +0.31"], "dipole_D": 0.83, "symmetry_number": 3}, "SiH2": {"spin": "singlet", "dipole_D": 0.27, "symmetry_number": 2}, "CH3SiH2SiH3": {"spin": "singlet", "reacting_bonds": ["Si–Si 2.33 Å, order 0.95", "Si–H 1.49 Å, order 0.95"], "charges_e": ["Si +0.23", "Si +0.19"], "dipole_D": 0.92, "symmetry_number": 1}}, "the_parted_bond_in_the_product": "Si–H 3.17 Å, order 0.00", "reaction_enthalpy_at_298_K_kJ_mol": {"ωB97M-V": -216.4, "PW6B95-D3(BJ)": -230.9, "PBE0-D3(BJ)": -245.8, "r²SCAN-D4": -249.2, "CCSD(T)": -221.7, "range": "32.8 kJ/mol, 14% of their mean size", "signs": "agree"}, "of_which_zero_point_kJ_mol": 14.8, "reaction_entropy_at_298_K_J_mol_K": -137.3, "ωB97M-V_reaction_free_energy_at_1_bar_kJ_mol": {"100 °C": -164.9, "200 °C": -151.0, "300 °C": -137.2, "400 °C": -123.6}, "paths": [{"whole_spin": "singlet", "tries": 240, "path": "The lowest found. A lower one may exist.", "stages": [{"saddle_between": "the reactants' complex and the product, by descents in DFT", "imaginary_mode_cm-1": "131i", "enthalpy_over_the_free_reactants_at_298_K_kJ_mol": {"ωB97M-V": -53.1, "PW6B95-D3(BJ)": -68.8, "PBE0-D3(BJ)": -80.6, "r²SCAN-D4": -84.8, "CCSD(T)": -48.9, "range": "35.9 kJ/mol, 53% of their mean size", "signs": "agree"}, "of_which_zero_point_kJ_mol": 8.9, "entropy_at_298_K_J_mol_K": -138.8, "parting": ["Si–H 1.63 Å, order 0.50"], "forming": ["Si–Si 2.50 Å, order 0.59", "Si–H 1.71 Å, order 0.45"], "charge_on_the_first_reactants_atoms_e": 0.12, "structure_Å": "C 0.00 0.00 0.00; H 0.81 -0.47 -0.58; H 0.32 0.13 1.04; H -0.19 1.00 -0.43; Si -1.54 -1.04 -0.10; H -1.71 -1.48 -1.52; H -1.59 -2.26 0.73; H -2.99 -0.29 -0.22; Si -3.03 0.33 1.37; H -4.39 -0.32 1.37; H -3.33 1.61 0.63"}], "lowest_complexes_found": [{"what": "the reactants' complex", "enthalpy_over_the_free_reactants_at_298_K_kJ_mol": {"ωB97M-V": -49.6, "PW6B95-D3(BJ)": -63.7, "PBE0-D3(BJ)": -74.5, "r²SCAN-D4": -77.3, "range": "27.7 kJ/mol, 42% of their mean size", "signs": "agree"}, "entropy_at_298_K_J_mol_K": -126.4, "parting": ["Si–H 1.60 Å, order 0.55"], "forming": ["Si–Si 2.58 Å, order 0.52", "Si–H 1.75 Å, order 0.40"], "charge_on_the_first_reactants_atoms_e": 0.14}]}], "rates": {"°C": [100, 200, 300, 400], "log10_rate_constant_cm3_per_molecule_and_s": {"ωB97M-V": [-9.3, -9.2, -9.3, -9.4], "PW6B95-D3(BJ)": [-9.3, -9.2, -9.2, -9.2], "PBE0-D3(BJ)": [-9.3, -9.2, -9.2, -9.2], "r²SCAN-D4": [-9.3, -9.2, -9.2, -9.2], "CCSD(T)": [-9.3, -9.3, -9.4, -9.6], "range": [0.0, 0.1, 0.2, 0.4]}, "ωB97M-V_log10_chance_per_collision": [0.0, 0.0, -0.1, -0.3], "ωB97M-V_limited_at_300_°C_by": "the reactants' meeting, so this is only a ceiling, and the need to line up can make the real rate far lower", "ωB97M-V_tunnelling_factor_at_the_highest_saddle": [1.0, 1.0, 1.0, 1.0]}, "doubts": ["A single product has to lose its energy in collisions, so at a reactor's low pressure the rate can be far lower, or the product may fall apart in another way.", "Some of these results are doubtful; see the notes after them."], "notes_on_the_results": {"doubts": ["Its highest saddle lies below the free reactants in electronic energy, where transition-state theory overstates the rate. No barrier was sought on the way into the complex before it."]}, "run_times": ["search over shapes, conformers and spins, with the learned potential OrbMol-v2, 3 runs (3 to 11 atoms): 12 to 14 s each on 4 vCPUs (Intel Xeon).", "ωB97X-D3(BJ) relaxations and vibrations, and single points in four functionals, in PySCF, 3 runs (3 to 11 atoms): 13 to 149 s each on 4 vCPUs (AMD EPYC).", "search for a reaction's path, with the learned potential OrbMol-v2, 2 runs (11 atoms): 276 to 428 s each on 16 vCPUs (AMD EPYC).", "ωB97X-D3(BJ) saddle search and vibrations, and single points in four functionals, in PySCF (11 atoms): 442 s on 4 vCPUs (AMD EPYC).", "ωB97X-D3(BJ) relaxation of a complex, its vibrations, and single points in four functionals, in PySCF (11 atoms): 227 s on 4 vCPUs (AMD EPYC).", "CCSD(T) in a triple-zeta basis, and MP2 in that and a quadruple-zeta one, in PySCF, 2 runs (11 atoms): 127 to 169 s each on 8 vCPUs (AMD EPYC).", "CCSD(T) in a triple-zeta basis, and MP2 in that and a quadruple-zeta one, in PySCF, 2 runs (3 to 8 atoms): 7 to 39 s each on 4 vCPUs (AMD EPYC)."]}